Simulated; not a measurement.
{"title": "N dissolved in Mo₂C, between its sites and at its vacancies", "series": ["Light impurities in Mo₂C, at C vacancies", "Light impurities in Mo₂C, at Mo vacancies", "Light impurities in Mo₂C, between the sites", "N in conducting carbides, at vacancies", "N in conducting carbides, between the sites"], "method": "Plane-wave PAW DFT in VASP 6.6.1, in a neutral periodic cell of the ideal crystal, of fixed size, with no spin–orbit coupling. The supercells have no spin, though PBEsol tested the guest's main structures for a moment. The learned potentials PET-OMat-S 1.0 and PET-MAD-S 1.6 proposed structures and shaped the optimiser's steps, and give none of the values. r²SCAN relaxed them with quicker settings: a coarse 2×2×2 k-mesh, a smearing of 0.2 eV, a cutoff of 400 eV, and softer PAW datasets, some with fewer semicore shells. Those also gave the guest's force constants, by central differences with the host held still. Its final energies are single points at 500 eV, with the recommended or harder datasets, on a 5×5×4 mesh in the coarse mesh's density (Harris's energy), extrapolated from a smearing of 0.1 eV to none. For those each structure was given any symmetry that it had within 0.1 Å, and stretched to those datasets' lattice, which was relaxed at 800 eV. r²SCAN+rVV10, PBEsol and RPBE gave single points at those structures on the coarse mesh, stretched to each one's own lattice (for r²SCAN+rVV10 only to first order, by the pressure), and take r²SCAN's correction for the mesh and its force constants. Each relaxed its own gases and elements.", "search": "Each potential relaxed the guest from starts all over the crystal and within 2.8 Å of each vacancy, and shook the lowest forms. Forms with a neighbour of another element in the vacancy, and the guest at that neighbour's site, were also sought. r²SCAN screened the unlike low ones by single points, and relaxed the likeliest. A lower form can be missed, and the guest meets no other defect or guest. Twenty random cases were searched again, harder and from another seed but with the same potentials. They gave no lower interstitial, and one trap that was 0.04 eV lower. ", "definitions": "A solution energy is that of putting one guest atom in the crystal, in the lowest form found, and is positive where that costs energy. It's static unless it has the zero-point energies, of the guest and the gas alone. At a vacancy the guest may take the empty site or lie beside it, and the removed atom joins its own pure element (diamond; body-centred cubic Mo), so those energies are lower in a crystal that is poor in that element, and the sites are not for one equilibrium. A binding energy is that gained when an interstitial guest meets a vacancy that is already there. A solubility is the guests per host atom in equilibrium with 1 bar of each named gas, for an ideal gas and guests that don't meet. Above about −2 it only says how far the guest's activity must fall for the solution to be dilute, and any compound that the guest forms with the host would cap it. Values at a temperature count the guest's own harmonic vibrations and its equivalent places, but not the host's vibrations, expansion, melting or changes of phase, which can be worth a decade or two. A relaxation volume is the defect's swelling of the crystal at a fixed shape: the rise in the cell's pressure times its volume, over the bulk modulus for an even scaling of the perfect crystal. A free crystal's can differ much where the crystal is anisotropic or its atoms shift under pressure, and a small one even in sign. The strain energy is roughly what the even swelling would release, and hasn't been taken off.", "known_errors": "We found no sound measurement for this sort of guest and host, so these values are unchecked. In tests, a still finer mesh moved solution and binding energies by up to 0.07 eV (6%) in eight cases, harder datasets at 600 eV by up to 0.04 eV (1%) in six, and a self-consistent density moved five solution energies by up to 0.03 eV (1%). Seventeen metals' vacancies were within 3% of a second program's. The fine mesh's own correction can be 0.6 eV (20 to 60%), so the other methods, which borrow it, aren't wholly independent. The cell's size wasn't tested. Relaxation volumes come from the coarse mesh, and were up to 12% off for five interstitials, and probably about 20% for copper's vacancy, though one doubtful test gave 50%.", "doubts": ["Some of these results are doubtful; see the notes after them."], "host": {"name": "Mo₂C", "structure": "anti-α-PbO₂ type", "space_group": "Pbcn (60)", "r²SCAN lattice constants, Å": [4.728, 6.056, 5.215], "r²SCAN bulk modulus, under a uniform stretch with no relaxation, GPa": 315, "supercell": "144 sites, about 12 Å or more from their images", "formation energy, eV per atom": {"r²SCAN": -0.17, "r²SCAN+rVV10": -0.17, "PBEsol": -0.2, "RPBE": -0.18}, "r²SCAN mean Bader charges, e": {"Mo": 0.77, "C": -1.54}}, "forms": {"as an interstitial": {"solution energy, eV": {"from N₂ gas": {"static": {"r²SCAN": 0.63, "r²SCAN+rVV10": 0.49, "PBEsol": 0.34, "RPBE": 1.11}, "with zero-point energies": {"r²SCAN": 0.65, "r²SCAN+rVV10": 0.5, "PBEsol": 0.35, "RPBE": 1.12}}, "from NH₃, leaving H₂": {"static": {"r²SCAN": 1.62, "r²SCAN+rVV10": 1.48, "PBEsol": 1.57, "RPBE": 1.92}, "with zero-point energies": {"r²SCAN": 1.2, "r²SCAN+rVV10": 1.06, "PBEsol": 1.15, "RPBE": 1.51}}}, "agreement": "r²SCAN, r²SCAN+rVV10, PBEsol and RPBE put the static solution energy from N₂ gas from 0.34 to 1.11 eV, a spread of 122% of r²SCAN's value.", "log₁₀ of the solubility in this form": {"under N₂": {"100 °C": {"r²SCAN": -13.1, "r²SCAN+rVV10": -11.1, "PBEsol": -9.1, "RPBE": -19.6}, "400 °C": {"r²SCAN": -9.3, "r²SCAN+rVV10": -8.2, "PBEsol": -7.1, "RPBE": -12.9}, "800 °C": {"r²SCAN": -7.4, "r²SCAN+rVV10": -6.7, "PBEsol": -6.0, "RPBE": -9.7}}, "under NH₃ and H₂": {"100 °C": {"r²SCAN": -16.4, "r²SCAN+rVV10": -14.5, "PBEsol": -15.7, "RPBE": -20.6}, "400 °C": {"r²SCAN": -8.5, "r²SCAN+rVV10": -7.5, "PBEsol": -8.2, "RPBE": -10.9}, "800 °C": {"r²SCAN": -4.7, "r²SCAN+rVV10": -4.0, "PBEsol": -4.5, "RPBE": -6.2}}}, "r²SCAN's lowest form": {"form": "The guest is on a site of C, 0.2 Å from its centre. An atom of C (2.6 Å from the guest) lies off the sites, or shares one.", "guest's nearest atoms' distances, Å": {"Mo": [2.05, 2.05, 2.06, 2.18, 2.19, 2.21], "C": [2.56]}, "guest's Bader charge, e": -1.49, "guest's Bader volume, Å³": 8.6, "quanta of the guest's vibrations, meV": [59, 62, 64], "relaxation volume, Å³": 4.8, "strain energy of the fixed cell, eV": 0.01, "atoms around the guest (x y z from it, Å)": "Mo 0.98 1.57 -0.89; Mo 1.03 -1.54 -0.88; Mo 1.04 0.01 1.78; Mo -1.34 0.04 -1.72; Mo -1.35 -1.51 0.84; Mo -1.34 1.51 0.90; C -2.56 0.00 0.01; C -0.20 -1.49 -2.60; C -0.20 -1.49 2.62"}, "other low forms": [{"static energy over that form, eV": {"r²SCAN": 0.07, "r²SCAN+rVV10": 0.07, "PBEsol": 0.09, "RPBE": 0.09}, "in r²SCAN": {"form": "The guest lies 2.07 Å from the nearest site, which is one of Mo.", "guest's nearest atoms' distances, Å": {"Mo": [2.09, 2.09, 2.1, 2.1, 2.18, 2.18], "C": [2.53, 2.53]}, "guest's Bader charge, e": -1.44, "guest's Bader volume, Å³": 8.4, "quanta of the guest's vibrations, meV": [54, 60, 70], "relaxation volume, Å³": 4.7, "strain energy of the fixed cell, eV": 0.01, "atoms around the guest (x y z from it, Å)": "Mo 1.21 -1.46 0.88; Mo -1.21 -1.46 -0.88; Mo 1.22 0.01 -1.71; Mo -1.22 0.01 1.71; Mo 1.26 1.54 0.90; Mo -1.26 1.54 -0.90; C 2.53 0.00 0.00; C -2.53 0.00 0.00; C 0.00 -3.01 0.00; C 0.00 3.01 0.00; C 0.00 1.53 2.60; C 0.00 1.53 -2.60"}}]}, "at the C vacancy": {"lone vacancy's formation energy, eV": {"r²SCAN": 1.02, "r²SCAN+rVV10": 1.03, "PBEsol": 1.08, "RPBE": 0.96}, "solution energy, with the making of the vacancy, eV": {"from N₂ gas": {"static": {"r²SCAN": -0.4, "r²SCAN+rVV10": -0.54, "PBEsol": -0.65, "RPBE": 0.07}, "with zero-point energies": {"r²SCAN": -0.39, "r²SCAN+rVV10": -0.52, "PBEsol": -0.63, "RPBE": 0.09}}, "from NH₃, leaving H₂": {"static": {"r²SCAN": 0.59, "r²SCAN+rVV10": 0.46, "PBEsol": 0.58, "RPBE": 0.89}, "with zero-point energies": {"r²SCAN": 0.16, "r²SCAN+rVV10": 0.03, "PBEsol": 0.17, "RPBE": 0.48}}}, "binding energy, eV": {"static": {"r²SCAN": 2.05, "r²SCAN+rVV10": 2.06, "PBEsol": 2.06, "RPBE": 1.99}, "with zero-point energies": {"r²SCAN": 2.05, "r²SCAN+rVV10": 2.05, "PBEsol": 2.06, "RPBE": 1.99}}, "agreement": "r²SCAN, r²SCAN+rVV10, PBEsol and RPBE put the static binding energy from 1.99 to 2.06 eV, a spread of 3% of r²SCAN's value.", "log₁₀ of the vacancies per host atom that would trap half of the guests": {"100 °C": {"r²SCAN": -27.8, "r²SCAN+rVV10": -27.9, "PBEsol": -27.9, "RPBE": -27.0}, "400 °C": {"r²SCAN": -15.4, "r²SCAN+rVV10": -15.5, "PBEsol": -15.5, "RPBE": -15.0}, "800 °C": {"r²SCAN": -9.7, "r²SCAN+rVV10": -9.7, "PBEsol": -9.7, "RPBE": -9.4}}, "in r²SCAN": {"form": "The guest is on a site of C, 0.01 Å from its centre.", "guest's nearest atoms' distances, Å": {"Mo": [2.1, 2.1, 2.1, 2.1, 2.12, 2.12]}, "guest's Bader charge, e": -1.54, "guest's Bader volume, Å³": 8.7, "quanta of the guest's vibrations, meV": [58, 66, 66], "relaxation volume, Å³": -0.2, "strain energy of the fixed cell, eV": 0.0, "atoms around the guest (x y z from it, Å)": "Mo -1.20 -0.02 -1.73; Mo 1.20 -0.02 1.73; Mo -1.19 1.51 0.86; Mo 1.19 1.51 -0.86; Mo -1.16 -1.53 0.89; Mo 1.16 -1.53 -0.89; C 0.00 1.49 2.60; C 0.00 1.49 -2.60"}}, "at the Mo vacancy": {"lone vacancy's formation energy, eV": {"r²SCAN": 2.5, "r²SCAN+rVV10": 2.67, "PBEsol": 2.91, "RPBE": 2.43}, "solution energy, with the making of the vacancy, eV": {"from N₂ gas": {"static": {"r²SCAN": 2.13, "r²SCAN+rVV10": 2.14, "PBEsol": 2.23, "RPBE": 2.52}, "with zero-point energies": {"r²SCAN": 2.15, "r²SCAN+rVV10": 2.16, "PBEsol": 2.25, "RPBE": 2.55}}, "from NH₃, leaving H₂": {"static": {"r²SCAN": 3.12, "r²SCAN+rVV10": 3.14, "PBEsol": 3.46, "RPBE": 3.34}, "with zero-point energies": {"r²SCAN": 2.7, "r²SCAN+rVV10": 2.71, "PBEsol": 3.05, "RPBE": 2.93}}}, "binding energy, eV": {"static": {"r²SCAN": 1.01, "r²SCAN+rVV10": 1.02, "PBEsol": 1.01, "RPBE": 1.01}, "with zero-point energies": {"r²SCAN": 1.01, "r²SCAN+rVV10": 1.01, "PBEsol": 1.01, "RPBE": 1.01}}, "agreement": "r²SCAN, r²SCAN+rVV10, PBEsol and RPBE put the static binding energy from 1.01 to 1.02 eV, a spread of 1% of r²SCAN's value.", "log₁₀ of the vacancies per host atom that would trap half of the guests": {"100 °C": {"r²SCAN": -13.7, "r²SCAN+rVV10": -13.8, "PBEsol": -13.8, "RPBE": -13.7}, "400 °C": {"r²SCAN": -7.6, "r²SCAN+rVV10": -7.7, "PBEsol": -7.7, "RPBE": -7.6}, "800 °C": {"r²SCAN": -4.8, "r²SCAN+rVV10": -4.8, "PBEsol": -4.8, "RPBE": -4.8}}, "in r²SCAN": {"form": "The guest is on a site of C, 0.05 Å from its centre. Site with no atom of its own within 0.7 Å: Mo (2.1 Å from the guest). An atom of C (3.7 Å from the guest) lies off the sites, or shares one.", "guest's nearest atoms' distances, Å": {"Mo": [2.06, 2.08, 2.08, 2.08, 2.11]}, "guest's Bader charge, e": -1.44, "guest's Bader volume, Å³": 10.4, "quanta of the guest's vibrations, meV": [53, 68, 72], "relaxation volume, Å³": 0.0, "strain energy of the fixed cell, eV": 0.0, "atoms around the guest (x y z from it, Å)": "Mo 1.14 1.48 0.89; Mo -1.19 1.48 -0.83; Mo -1.18 -1.49 -0.86; Mo 1.09 -1.52 0.91; Mo -1.23 0.02 1.71; C -0.03 1.51 2.61; C -0.20 1.49 -2.61; Mo 1.13 -2.99 -1.72"}}}, "notes_on_the_results": {"doubts": ["This crystal has empty places, and in the lowest interstitial at least one of its atoms has left its own site, which may take a high barrier. By the quicker settings, the guest in the undisturbed crystal lies about 0.1 eV higher, and would have a higher solution energy, a stronger binding to vacancies and perhaps a lower barrier, by up to that much."]}, "run_times": ["a perfect crystal, relaxed in r²SCAN in VASP, 4 runs (1 to 12 atoms): 68 to 1,461 s each on 32 vCPUs (AMD EPYC, Intel Xeon).", "a perfect crystal, relaxed in PBEsol in VASP, 3 runs (1 to 12 atoms): 40 to 819 s each on 32 vCPUs (AMD EPYC).", "a perfect crystal, relaxed in RPBE in VASP, 3 runs (1 to 12 atoms): 35 to 902 s each on 32 vCPUs (AMD EPYC, Intel Xeon).", "a perfect crystal, relaxed in r²SCAN+rVV10 in VASP, 3 runs (1 to 12 atoms): 50 to 835 s each on 32 vCPUs (AMD EPYC, Intel Xeon).", "a reference gas, relaxed in r²SCAN in VASP, with its vibrations, 3 runs (2 to 4 atoms): 197 to 542 s each on 16 vCPUs (AMD EPYC).", "a reference gas, relaxed in PBEsol in VASP, with its vibrations, 3 runs (2 to 4 atoms): 131 to 211 s each on 16 vCPUs (AMD EPYC).", "a reference gas, relaxed in RPBE in VASP, with its vibrations, 3 runs (2 to 4 atoms): 90 to 210 s each on 16 vCPUs (AMD EPYC).", "a reference gas, relaxed in r²SCAN+rVV10 in VASP, with its vibrations, 3 runs (2 to 4 atoms): 550 to 1,448 s each on 16 vCPUs (AMD EPYC).", "single points in r²SCAN and r²SCAN+rVV10 in VASP, with Bader charges by critic2, and r²SCAN's levels on the fine mesh, 11 runs (143 to 145 atoms): 6,615 to 24,368 s each on 32 vCPUs (AMD EPYC, Intel Xeon).", "a PBEsol single point in VASP, on the coarse mesh, 11 runs (143 to 145 atoms): 1,080 to 2,383 s each on 16 vCPUs (AMD EPYC, Intel Xeon).", "a RPBE single point in VASP, on the coarse mesh, 11 runs (143 to 145 atoms): 1,577 to 3,221 s each on 16 vCPUs (AMD EPYC, Intel Xeon).", "a search for forms and paths with the learned potential PET-OMat-S 1.0, which only proposes structures (145 atoms): 1,348 s on 8 vCPUs (AMD EPYC).", "a search for forms and paths with the learned potential PET-MAD-S 1.6, which only proposes structures (145 atoms): 1,719 s on 8 vCPUs (AMD EPYC).", "the choice of the next runs, with any further paths from the learned potential PET-OMat-S 1.0, 5 runs: 2 to 4 s each on 4 vCPUs (AMD EPYC, Intel Xeon).", "a r²SCAN single point in VASP, to screen a proposed structure, 72 runs (143 to 145 atoms): 1,242 to 2,937 s each on 16 vCPUs (AMD EPYC, Intel Xeon).", "a r²SCAN relaxation in VASP, with the guest's force constants, 8 runs (144 to 145 atoms): 2,991 to 5,751 s each on 32 vCPUs (AMD EPYC, Intel Xeon).", "a r²SCAN search for a saddle in VASP, with the guest's force constants and a descent to its ends, 6 runs (145 atoms): 2,985 to 15,325 s each on 32 vCPUs (AMD EPYC, Intel Xeon).", "PBEsol single points in VASP, with and without spin, 4 runs (144 to 145 atoms): 3,228 to 3,855 s each on 16 vCPUs (AMD EPYC, Intel Xeon).", "a single point in VASP, with no result as it stopped with an error: 14,701 s on 32 vCPUs (AMD EPYC).", "a search for single sites' forms with the learned potential PET-MAD-S 1.6, which only proposes structures, 2 runs (143 atoms): 380 to 701 s each on 4 vCPUs (AMD EPYC, Intel Xeon).", "a search for single sites' forms with the learned potential PET-OMat-S 1.0, which only proposes structures, 2 runs (143 atoms): 536 to 617 s each on 4 vCPUs (AMD EPYC).", "a r²SCAN relaxation in VASP, 2 runs (143 atoms): 2,231 to 2,242 s each on 32 vCPUs (AMD EPYC, Intel Xeon).", "a search for the guest's forms at a vacancy with the learned potential PET-OMat-S 1.0, which only proposes structures, 4 runs (144 atoms): 169 to 322 s each on 8 vCPUs (AMD EPYC, Intel Xeon).", "a search for the guest's forms at a vacancy with the learned potential PET-MAD-S 1.6, which only proposes structures, 2 runs (144 atoms): 250 to 256 s each on 8 vCPUs (AMD EPYC)."]}